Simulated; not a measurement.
{"material": "amorphous Si₇₂Sr₂₈ oxide", "family": "silicate, aluminate and oxynitride glasses", "design": {"Al": 0, "Mg": 0, "Sr": 28, "La": 0, "Y": 0, "Sc": 0, "Ta": 0, "Ti": 0, "nitrogen": 0}, "nominal_atomic_percent": {"Si": 26.47, "Sr": 10.29, "O": 63.23}, "method": "One small cell of this glass, which a learned potential quenched from the melt. r²SCAN in the DFT code relaxed the atoms without spin, in a cell whose volume the potential had set, and HSE06 was run on the result. A gap lies between a cell's highest filled and lowest empty levels at Γ, so tail and defect states count. The formation energy is from the elements' crystals and O₂ and N₂ molecules, with no correction. The quench is many orders of magnitude faster than any real melt's, and the glass has no hydrogen or pores, so a deposited film may be denser or lighter. This composition may crystallise or unmix when it is really melted.", "check_against_measurements": "None of these values has been checked against measurements.", "atoms_in_the_cell": {"O": 50, "Si": 21, "Sr": 8}, "shows_crystalline_order": false, "formation_energy_ev_per_atom": -3.033, "r2scan_gap_ev": 4.539, "hse06_gap_ev": 5.577, "relaxation": {"converged": true, "steps": 7, "energy_change_ev": -0.127, "largest_force_left_ev_per_angstrom": 0.052}, "structure_from_the_learned_potential": {"cubic_cell_side_angstrom": 10.626, "positions_angstrom": {"O": [[2.042, 3.213, 7.457], [7.164, 2.445, 0.739], [6.935, 7.074, 6.318], [1.897, 9.446, 9.455], [2.013, 8.73, 6.836], [0.029, 0.137, 0.006], [9.268, 4.84, 4.633], [3.868, 1.706, 8.729], [7.798, 4.592, 6.767], [3.689, 1.604, 6.172], [8.227, 2.43, 5.059], [8.364, 8.434, 9.776], [4.995, 8.753, 6.112], [2.596, 10.316, 4.69], [2.986, 4.068, 2.027], [2.559, 2.307, 3.964], [9.614, 2.534, 0.087], [10.136, 3.441, 6.681], [9.414, 6.802, 7.044], [2.539, 0.981, 0.292], [0.403, 8.874, 4.707], [4.349, 6.129, 2.914], [7.342, 6.049, 8.768], [4.965, 10.509, 10.278], [4.708, 2.44, 0.424], [3.221, 7.432, 0.375], [8.445, 0.612, 9.339], [0.333, 7.338, 0.454], [8.756, 3.736, 2.259], [8.893, 8.359, 2.114], [0.2, 1.697, 8.523], [2.882, 7.641, 4.66], [0.57, 3.749, 3.134], [4.645, 3.862, 7.34], [9.257, 10.534, 6.981], [5.803, 1.118, 2.616], [4.684, 5.286, 0.339], [1.013, 1.409, 5.922], [7.411, 9.411, 5.01], [6.961, 9.475, 7.671], [2.5, 5.052, 4.37], [5.587, 3.831, 2.401], [1.838, 6.823, 2.431], [6.952, 1.456, 7.394], [8.434, 6.25, 0.482], [8.844, 1.0, 2.216], [4.346, 6.902, 8.721], [9.947, 6.059, 2.542], [1.742, 9.333, 1.457], [6.028, 7.463, 0.04]], "Si": [[8.669, 2.363, 1.431], [1.803, 7.749, 1.102], [3.592, 2.683, 7.455], [9.897, 1.255, 9.768], [4.428, 4.84, 1.885], [9.536, 7.128, 1.328], [2.883, 6.473, 3.577], [7.977, 6.173, 7.25], [0.646, 2.435, 7.174], [7.908, 0.231, 7.774], [9.804, 4.572, 3.111], [6.579, 8.738, 6.223], [4.545, 6.792, 10.29], [1.589, 10.295, 0.133], [4.034, 1.169, 10.29], [8.805, 3.721, 5.769], [2.156, 3.762, 3.383], [2.462, 1.211, 5.152], [5.791, 2.375, 1.657], [7.534, 7.11, 10.039], [1.904, 8.885, 5.258]], "Sr": [[10.522, 8.694, 8.209], [6.492, 3.354, 8.876], [4.321, 6.25, 6.489], [7.294, 9.984, 0.95], [9.562, 0.316, 4.524], [9.12, 7.52, 4.513], [6.108, 1.151, 5.035], [3.964, 9.365, 8.236]]}}, "structure_relaxed_by_dft": {"cubic_cell_side_angstrom": 10.626, "positions_angstrom": {"O": [[2.038, 3.233, 7.472], [7.132, 2.447, 0.738], [6.91, 7.057, 6.298], [1.928, 9.463, 9.447], [2.098, 8.682, 6.834], [0.023, 0.122, 10.621], [9.283, 4.818, 4.625], [3.854, 1.73, 8.774], [7.8, 4.587, 6.744], [3.696, 1.611, 6.232], [8.237, 2.411, 5.062], [8.36, 8.42, 9.751], [5.029, 8.794, 6.087], [2.619, 10.342, 4.728], [2.949, 4.064, 2.031], [2.586, 2.34, 4.021], [9.591, 2.532, 0.086], [10.122, 3.435, 6.69], [9.393, 6.813, 7.023], [2.533, 0.979, 0.324], [0.438, 8.864, 4.738], [4.31, 6.121, 2.891], [7.323, 6.06, 8.739], [4.989, 10.555, 10.301], [4.671, 2.463, 0.471], [3.23, 7.455, 0.409], [8.445, 0.622, 9.329], [0.338, 7.307, 0.436], [8.728, 3.687, 2.288], [8.912, 8.295, 2.087], [0.209, 1.704, 8.542], [2.923, 7.649, 4.643], [0.544, 3.662, 3.14], [4.628, 3.893, 7.378], [9.278, 10.574, 6.955], [5.786, 1.168, 2.661], [4.635, 5.294, 0.329], [1.024, 1.414, 5.953], [7.47, 9.391, 5.006], [6.987, 9.484, 7.638], [2.43, 5.079, 4.342], [5.565, 3.858, 2.399], [1.799, 6.874, 2.447], [6.937, 1.455, 7.395], [8.455, 6.205, 0.434], [8.816, 0.973, 2.184], [4.339, 6.964, 8.741], [9.964, 5.998, 2.516], [1.711, 9.336, 1.442], [6.045, 7.435, 0.041]], "Si": [[8.64, 2.337, 1.414], [1.787, 7.759, 1.088], [3.589, 2.709, 7.505], [9.893, 1.252, 9.771], [4.391, 4.83, 1.863], [9.548, 7.066, 1.303], [2.859, 6.484, 3.556], [7.97, 6.176, 7.228], [0.643, 2.446, 7.192], [7.927, 0.236, 7.756], [9.796, 4.521, 3.105], [6.609, 8.734, 6.208], [4.54, 6.813, 10.3], [1.59, 10.296, 0.118], [4.025, 1.183, 10.335], [8.802, 3.704, 5.762], [2.129, 3.755, 3.388], [2.475, 1.232, 5.205], [5.774, 2.389, 1.678], [7.549, 7.097, 10.02], [1.949, 8.887, 5.268]], "Sr": [[10.554, 8.683, 8.185], [6.535, 3.325, 8.861], [4.271, 6.349, 6.527], [7.3, 9.942, 0.886], [9.585, 0.301, 4.507], [9.146, 7.484, 4.485], [6.107, 1.104, 5.038], [4.02, 9.459, 8.217]]}}, "run_times": ["a learned potential's quench at 7 K/ps in LAMMPS, 4 melts to a run, 4 runs (400 atoms): 3,514 to 3,549 s each on 4 vCPUs (AMD EPYC).", "a learned potential's quench of 6 small cells in LAMMPS (79 atoms): 183 s on 4 vCPUs (AMD EPYC).", "r²SCAN relaxation, 6 runs (79 to 81 atoms): 33 to 66 s each on 16 vCPUs (AMD EPYC).", "r²SCAN single point, 6 runs (79 to 81 atoms): 9 to 24 s each on 16 vCPUs (AMD EPYC, Intel Xeon).", "HSE06 single point, 6 runs (79 to 81 atoms): 21 to 32 s each on 16 vCPUs (AMD EPYC)."]}